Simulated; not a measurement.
{"formula": "K6PaO6", "space_group": "R-3", "property": "orbital make-up of the electronic states", "method": {"name": "r²SCAN, with Löwdin's projections of the states", "program": "our DFT code", "known_error": "In our tests on 61 crystals, our DFT code and VASP agreed within 0.05 eV on a centre and 1 point on a share nine times in ten, but another choice of orbitals often changes a share by 10 to 60% of itself, and typically moves a centre by 0.1 eV, or by 0.3 for an early metal's d and 0.7 for a metal's p."}, "notes": ["Our DFT code projects the states on free atoms' orbitals, made orthogonal by Löwdin's method, and our own script averages over energy, so counts and shares are approximate.", "A shell's centre is the mean energy of the middle 80% of its filled states, over all its element's atoms, and its marks are the means around their 10% and 90% points. Its count includes its share of the bonds, so a formally empty shell has one too.", "What a shell has below the lowest energy that is counted, as in the 2s bands of N, O and F, is left out, so its count can be short.", "Energies are from the valence-band top, and states are counted down to −12 eV, or −17 for K 3p. A shell may have gaps between its marks, so its centre is a mean and needn't be a level. Weight in a distant band can pull a mark far out, and the centre too.", "In reality the 5f states of Pa are much changed by spin–orbit coupling and by correlation, which are left out, so their figures are only a rough guide.", "The shares of the highest filled and the lowest empty state are means over any states that are degenerate with them. Those within 0.3 eV can differ, since a flatter band nearby can outweigh that state.", "The rest of the states lies in shells that aren't named, such as most elements' outer s, or in no orbital, as between the atoms. Most metals' empty p shells aren't projected on, so their neighbours' counts and shares take in part of that weight.", "The d shell of Pa is wide enough to take in part of the neighbours' states, so its weight in the filled states can be too high.", "The remaining notes are on the crystal's structure and ground state.", "Few compounds of Pa have been made, so a missing competing phase is likelier than usual.", "The ground state's two gaps alone don't show whether spin–orbit coupling has inverted the bands.", "By the formula's charges, its anions' p bands have holes, which r²SCAN tends to spread too far. A real crystal would probably trap those, on single anions or between two, and so have a wider gap.", "r²SCAN can choose the wrong magnetic order, or give one to a crystal that really has none."], "caution": "The crystal's structure or ground state is in some doubt; see the notes after the results.", "structure": {"cell": {"a": 10.199, "c": 8.385}, "sites": [["K", "18f", 0.0463, 0.2603, 0.6624], ["Pa", "3a", 0, 0, 0], ["O", "18f", 0.037, 0.1867, 0.1551]], "relaxed_in": "r²SCAN", "starting_structure": "a guess, made by putting other elements into another crystal's structure, and relaxing or resizing it with learned potentials"}, "values": {"filled_shells": {"K 3p": {"electrons_per_atom": 6.0, "centre_eV": -12.7, "lower_mark_eV": -13.2, "upper_mark_eV": -12.4}, "Pa 6d": {"electrons_per_atom": 1.7, "centre_eV": -2.12, "lower_mark_eV": -2.5, "upper_mark_eV": -1.9}, "Pa 5f": {"electrons_per_atom": 1.6, "centre_eV": -1.13, "lower_mark_eV": -1.5, "upper_mark_eV": -0.3}, "O 2p": {"electrons_per_atom": 4.9, "centre_eV": -1.18, "lower_mark_eV": -2.3, "upper_mark_eV": -0.3}}, "shares_within_0.3_eV_of_the_valence_band_top_percent": {"O 2p": 85, "Pa 5f": 5, "the rest": 10}, "shares_within_0.3_eV_of_the_conduction_band_bottom_percent": {"O 2p": 83, "Pa 5f": 5, "the rest": 12}, "shares_of_the_highest_filled_state_percent": {"O 2p": 84, "Pa 5f": 5, "the rest": 10}, "shares_of_the_lowest_empty_state_percent": {"O 2p": 83, "Pa 5f": 5, "the rest": 13}, "other_spins_edge_below_the_valence_band_top_eV": 0.25, "other_spins_edge_above_the_conduction_band_bottom_eV": 2.85, "top_and_bottom_have_opposite_spins": false}, "ground_state": {"method": "r²SCAN", "program": "our DFT code", "energy_above_hull_meV_per_atom": 23, "magnetic_order": "ferromagnetic", "kind_of_order_is_decided_in_this_method": false}, "notes_on_the_results": {"notes": ["The highest energy at which K 3p holds most of the states is −12.30 eV, and the next band begins 9.70 eV above that.", "The remaining notes are on the crystal's structure and ground state.", "The magnetic order is undecided, since a rougher run with opposed spins, which are slight within the atomic spheres, ended near or below parallel spins and wasn't followed up."]}, "run_times": {"this_property": ["Our DFT code, r²SCAN single point with density of states (13 atoms, 5×5×5 k-mesh, 9×9×9 k-mesh for the density of states, spin-polarised): 23 s on 16 vCPUs (AMD EPYC)."]}}